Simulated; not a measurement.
{"material": "R-3m KLaO₂(10-14) on C2/c ZrMo₂O₈(001)", "family": "junctions of semiconductors and insulators", "design": {"substrate": "ZrMo2O8", "film": "KLaO2", "fit": 1}, "method": "One abrupt interface between two stoichiometric slabs in vacuum, at 0 K, with the film strained to the substrate. Indices are on the axes of each space group's standard setting. Each crystal was relaxed beforehand in r²SCAN+rVV10 in VASP. The learned potential PET-MAD ranked its faces and endings, and with D3 chose the arrangement, and but for magnetic metals and some other magnets set the film's thinning and inner displacements and each slab's far face, which DFT holds as they are. r²SCAN+rVV10 in our DFT code (PAW, 480 eV, dipole correction) relaxed up to 6 Å on each side of the interface, and the same atoms of each slab alone, for up to three pairs of endings. The values are those of the pair with the highest work of separation less the cost of its two cuts, which is the potential's less what the bare slabs gain in DFT. Band edges are those of the unstrained bulk crystals in HSE06, plus any spin–orbit shift from r²SCAN in VASP, lined up by the atoms' potentials in each slab's middle, and followed to the interface along any field there.", "check_against_measurements": {"summary": "The valence offsets were compared with published measurements on 103 pairs, whatever face was measured, and the conduction offsets on 40, many of them derived from measured gaps. They were 0.91 and 0.93 eV off (root mean square). Half of the valence offsets were within 0.38 eV, but 19 missed by over 1 eV, and the worst by 3.9 eV. Sorted afterwards, those with a face that is said to be made neutral by a partly filled plane, or with a warning of a field, did no better than predicting no change, and those with a gap of over 6 eV were about 1.2 eV off. The work and the dipole are unchecked. About a fifth of the library was added after this comparison: most of its magnets, ordered alloys and semimetals, every crystal of over 24 atoms, and those with Pr, Nd or a noble gas.", "properties": {"valence offset": {"bar": "missed, with a mean error in a change of 0.92 eV, against a bar of 0.35 and 1.76 for predicting no change", "least_change_taken_as_resolved": "0.95 eV"}, "conduction offset": {"bar": "missed, with a mean error in a change of 0.70 eV, against a bar of 0.35 and 1.42 for predicting no change", "least_change_taken_as_resolved": "0.95 eV"}}}, "known_limit": "Our DFT code often warns that a k-mesh, which is shifted off Γ, lacks the crystal's symmetry. For 107 bulk crystals with that warning, the HSE06 gaps were within 0.1 eV of VASP's. Its effect on the slabs is untested.", "warnings": ["Nothing tests how far the two crystals would react in time, or whether this interface could be grown. Other faces, endings or oxygen contents can give very different values."], "caution": "Some of these results are doubtful; see the notes after them.", "substrate": {"formula": "ZrMo2O8", "space_group": "C2/c", "lattice_lengths_A": [11.479, 7.852, 7.46], "face": "(001)", "cells_in_the_ending": 1, "outer_planes_before_relaxing": "O₂, O₂ at 0.8 Å, ZrMo₂ at 1.2 Å, O₂ at 1.6 Å", "on_the_relaxed_bare_face": "each element's outermost atom lies at a depth of 0.0 Å for O, 1.2 Å for Zr and 1.3 Å for Mo", "hse06_gap_eV": 4.33, "r2scan_rvv10_gap_without_spin_orbit_coupling_eV": 3.3, "spin_orbit_coupling_included": true, "bare_ionisation_energy_eV": 9.1, "bare_electron_affinity_eV": 4.77}, "film": {"formula": "KLaO2", "space_group": "R-3m", "lattice_lengths_A": [3.703, 3.703, 18.497], "face": "(10-14)", "cells_in_the_ending": 1, "outer_planes_before_relaxing": "KLaO, O at 0.4 Å, KLaO at 2.8 Å", "on_the_relaxed_bare_face": "each element's outermost atom lies at a depth of 0.0 Å for K, 0.1 Å for O and 0.1 Å for La", "note": "The lattice lengths are the unstrained crystal's, and the bare levels the strained film's.", "hse06_gap_eV": 5.13, "r2scan_rvv10_gap_without_spin_orbit_coupling_eV": 4.18, "spin_orbit_coupling_included": true, "bare_ionisation_energy_eV": 4.95, "bare_electron_affinity_eV": -0.18}, "fit": "3 cells of KLaO₂(10-14) on 2 of ZrMo₂O₈(001), with [20-2-1] along [010], in 90.1 Å² and 216 atoms; the film is strained by +4.7% and +3.3% in the plane and −2.6% along its normal", "values": {"valence_offset_eV": 1.87, "conduction_offset_eV": 2.67, "work_of_separation_J_per_m2": 0.96, "shortest_distance_across_A": 1.79, "interface_dipole_eV": -2.28, "alignment": "staggered (type II), with the lower conduction edge in ZrMo₂O₈ and the higher valence edge in KLaO₂"}, "standard_errors": {}, "definitions": {"valence_offset_eV": "The film's valence edge less the substrate's.", "conduction_offset_eV": "The film's conduction edge less the substrate's.", "work_of_separation_J_per_m2": "The energy to part the interface into two relaxed slabs, with the film still strained.", "shortest_distance_across_A": "The shortest distance between an atom of the substrate and one of the film.", "interface_dipole_eV": "How far joining raises the film's levels against the substrate's, from where a common vacuum level puts them."}, "search": ["the learned potential PET-MAD, with D3's dispersion, relaxed 32 placings, and has a work of separation of 1.09 J/m² for this one", "ZrMo₂O₈ ends, before relaxing and in one cell of its face, in O₂, O₂ at 0.8 Å, ZrMo₂ at 1.2 Å, O₂ at 1.6 Å", "KLaO₂ ends, before relaxing and in one cell of its face, in KLaO, O at 0.4 Å, KLaO at 2.8 Å"], "other_endings": [], "bonding": "shortest distance across 1.79 Å (O–Mo, the film's atom first); contacts within 1.17 times their covalent radii and 0.7 Å of both atoms' shortest: O–Mo 1.1 per nm² at 1.79 Å, K–O 5.5 per nm² at 2.53–2.83 Å, La–O 2.2 per nm² at 2.54–2.66 Å", "structure": {"cell_A": [[-4.434, 6.481, 0.0], [-9.474, -6.481, 0.0], [0.0, 0.0, 50.4]], "symbols": "O O O O Mo Zr Mo O O O O O O O O Mo Zr Mo O O O O O O O O Mo Zr Mo O O O O O O O O Mo Zr Mo O O O O O O O O Mo Zr Mo O O O O O O O O Mo Zr Mo O O O O O O O O Mo Zr Mo O O O O O O O O Mo Zr Mo O O O O O O O O Mo Zr Mo O O O O O O O O Mo Zr Mo O O O O O O O O Mo Zr Mo O O O O O O O O Mo Zr Mo O O O O O K La O O K La O O K La O O K La O O K La O O K La O O K La O O K La O O K La O O K La O O K La O O K La O O K La O O K La O O K La O O K La O O K La O O K La O O K La O O K La O O K La O", "substrate_atoms": 132, "positions_from_the_learned_potential_A": [[-2.48, 0.0, 7.31], [-9.35, -5.0, 7.48], [-10.57, -2.64, 8.26], [-5.38, 4.08, 8.09], [-3.75, -0.07, 8.55], [-7.48, -0.34, 8.54], [-9.19, -3.58, 8.57], [-12.39, -0.73, 8.28], [-4.15, 1.54, 8.93], [-9.34, -0.54, 9.75], [-9.82, -5.16, 9.79], [-9.03, -3.11, 10.53], [-4.53, 5.29, 10.57], [-2.98, 3.04, 11.16], [-11.22, -1.02, 11.35], [-9.79, -4.66, 11.68], [-9.12, -1.35, 11.72], [-3.26, 4.6, 11.72], [-1.68, 0.74, 11.98], [-5.96, 0.94, 12.28], [-9.96, -3.15, 12.77], [-4.95, 4.55, 12.88], [-12.24, -2.04, 13.66], [-9.75, -0.82, 13.77], [-4.27, 1.52, 14.32], [-1.58, 1.75, 14.59], [-4.47, 4.36, 14.8], [-10.59, -2.68, 14.85], [-2.94, 0.65, 14.9], [-8.51, -2.99, 15.1], [-7.32, -0.57, 15.38], [-3.15, 3.69, 15.92], [-10.58, -0.91, 16.04], [-2.94, 1.17, 16.81], [-10.37, -3.43, 16.93], [-6.2, 0.83, 17.48], [-5.01, 3.25, 17.75], [-10.58, -0.39, 17.95], [-2.93, 2.94, 18.0], [-9.05, -4.1, 18.05], [-11.95, -1.49, 18.26], [-9.26, -1.26, 18.53], [-3.77, 1.09, 19.08], [-10.76, -4.18, 19.19], [-6.05, 2.19, 19.97], [-3.56, 3.41, 20.08], [-7.53, -0.7, 20.64], [-11.77, -0.47, 20.91], [-10.33, -4.33, 21.05], [-4.38, 1.55, 21.19], [-3.67, 4.92, 21.14], [-2.3, 1.2, 21.42], [-10.68, -2.81, 21.69], [-9.0, -4.99, 22.2], [-4.28, 3.35, 22.38], [-3.78, 5.47, 23.03], [-4.15, 0.84, 23.36], [-9.12, -1.28, 23.49], [-1.45, 0.93, 24.25], [-4.31, 3.92, 24.25], [-6.1, 0.72, 24.16], [-3.09, 0.32, 25.01], [-5.76, 3.0, 24.6], [-3.04, 2.99, 24.93], [-4.26, 5.46, 25.32], [-4.86, 0.64, 25.73], [-9.43, 0.0, 7.31], [-6.83, 1.48, 7.48], [-8.05, 3.84, 8.26], [-7.9, -2.4, 8.09], [-10.7, -0.07, 8.55], [-0.53, -0.34, 8.54], [-6.67, 2.9, 8.57], [-5.44, -0.73, 8.28], [-11.1, 1.54, 8.93], [-2.38, -0.54, 9.75], [-7.3, 1.32, 9.79], [-6.51, 3.37, 10.53], [-7.06, -1.19, 10.57], [-5.5, -3.44, 11.16], [-4.27, -1.02, 11.35], [-7.27, 1.82, 11.68], [-2.17, -1.35, 11.72], [-5.78, -1.88, 11.72], [-8.64, 0.74, 11.98], [-8.48, -5.54, 12.28], [-7.44, 3.33, 12.77], [-7.47, -1.93, 12.88], [-5.29, -2.04, 13.66], [-2.79, -0.82, 13.77], [-11.22, 1.52, 14.32], [-8.53, 1.75, 14.59], [-6.99, -2.12, 14.8], [-8.07, 3.8, 14.85], [-9.89, 0.65, 14.9], [-5.99, 3.49, 15.1], [-4.8, 5.92, 15.38], [-5.67, -2.79, 15.92], [-3.63, -0.91, 16.04], [-9.89, 1.17, 16.81], [-7.85, 3.05, 16.93], [-8.72, -5.65, 17.48], [-7.53, -3.23, 17.75], [-3.63, -0.39, 17.95], [-5.46, -3.54, 18.0], [-6.53, 2.38, 18.05], [-4.99, -1.49, 18.26], [-2.3, -1.26, 18.53], [-10.73, 1.09, 19.08], [-8.24, 2.3, 19.19], [-8.57, -4.29, 19.97], [-6.08, -3.07, 20.08], [-4.97, 5.79, 20.52], [-4.85, -0.5, 20.94], [-7.74, 2.16, 21.08], [-11.35, 1.6, 21.13], [-6.22, -1.59, 21.2], [-9.25, 1.28, 21.52], [-8.0, 3.7, 21.69], [-6.38, 1.5, 22.2], [-6.96, -3.13, 22.38], [-6.18, -1.08, 23.12], [-11.2, 0.81, 23.26], [-3.08, -1.37, 24.86], [-8.15, 1.25, 24.27], [-6.99, -2.57, 24.29], [-8.97, -5.7, 24.1], [-9.65, 0.24, 24.08], [-8.29, -3.78, 24.76], [-5.63, -3.37, 24.93], [-7.12, -1.12, 25.36], [-10.27, -0.03, 25.69], [-9.9, -3.62, 43.01], [-0.65, -0.19, 43.09], [-2.8, 2.97, 42.95], [-11.66, -1.05, 42.81], [-9.32, -1.07, 40.66], [-9.58, -4.08, 40.43], [-11.82, -0.8, 40.5], [-4.82, 5.91, 40.31], [-11.96, -0.59, 38.07], [-2.76, 2.89, 37.9], [-0.54, -0.35, 37.91], [-9.34, -4.43, 37.75], [-7.03, -4.41, 35.5], [-11.73, -0.93, 35.34], [-9.51, -4.17, 35.34], [-2.52, 2.55, 35.18], [-9.69, -3.91, 32.94], [-4.92, 6.05, 32.77], [-2.7, 2.81, 32.77], [-11.5, -1.27, 32.61], [-9.15, -1.33, 30.42], [-9.4, -4.23, 30.22], [-11.64, -1.05, 30.23], [-4.68, 5.73, 30.1], [-11.88, -0.8, 27.98], [-8.96, -1.74, 27.34], [-11.12, 1.57, 27.64], [-9.0, -4.69, 27.67], [-3.58, 0.7, 43.01], [-3.8, -2.35, 43.09], [-5.96, 0.81, 42.95], [-5.34, 3.27, 42.81], [-3.0, 3.25, 40.66], [-3.26, 0.24, 40.43], [-5.5, 3.52, 40.5], [-7.98, 3.75, 40.31], [-5.65, 3.73, 38.07], [-5.91, 0.73, 37.9], [-3.7, -2.51, 37.91], [-3.02, -0.11, 37.75], [-0.71, -0.09, 35.5], [-5.41, 3.39, 35.34], [-3.2, 0.15, 35.34], [-5.68, 0.39, 35.18], [-3.37, 0.41, 32.94], [-8.07, 3.89, 32.77], [-5.86, 0.65, 32.77], [-5.18, 3.05, 32.61], [-2.85, 3.01, 30.4], [-3.17, 0.12, 30.14], [-5.4, 3.3, 30.14], [-7.82, 3.42, 30.02], [-5.76, 3.88, 27.92], [-2.3, 3.0, 27.43], [-4.71, 6.02, 27.72], [-2.5, 0.5, 26.72], [-6.74, -1.46, 43.01], [-6.96, -4.51, 43.09], [-9.12, -1.35, 42.95], [-8.5, 1.11, 42.81], [-6.16, 1.09, 40.66], [-6.42, -1.92, 40.43], [-8.66, 1.36, 40.5], [-11.14, 1.59, 40.31], [-8.8, 1.57, 38.07], [-9.07, -1.43, 37.9], [-6.86, -4.67, 37.91], [-6.18, -2.27, 37.75], [-3.87, -2.25, 35.5], [-8.57, 1.23, 35.34], [-6.36, -2.01, 35.34], [-8.84, -1.77, 35.18], [-6.53, -1.75, 32.94], [-11.23, 1.73, 32.77], [-9.02, -1.51, 32.77], [-8.34, 0.89, 32.61], [-5.96, 0.83, 30.41], [-6.2, -2.25, 30.29], [-8.48, 1.11, 30.2], [-10.93, 1.32, 30.03], [-8.51, 1.28, 27.86], [-6.12, -0.06, 27.75], [-8.02, 3.41, 27.34], [-5.77, -2.73, 27.83]], "relaxed_positions_A": [[-2.48, 0.0, 7.31], [-9.35, -5.0, 7.48], [-10.57, -2.64, 8.26], [-5.38, 4.08, 8.09], [-3.75, -0.07, 8.55], [-7.48, -0.34, 8.54], [-9.19, -3.58, 8.57], [-12.39, -0.73, 8.28], [-4.15, 1.54, 8.93], [-9.34, -0.54, 9.75], [-9.82, -5.16, 9.79], [-9.03, -3.11, 10.53], [-4.53, 5.29, 10.57], [-2.98, 3.04, 11.16], [-11.22, -1.02, 11.35], [-9.79, -4.66, 11.68], [-9.12, -1.35, 11.72], [-3.26, 4.6, 11.72], [-1.68, 0.74, 11.98], [-5.96, 0.94, 12.28], [-9.96, -3.15, 12.77], [-4.95, 4.55, 12.88], [-12.24, -2.04, 13.66], [-9.75, -0.82, 13.77], [-4.27, 1.52, 14.32], [-1.58, 1.75, 14.59], [-4.47, 4.36, 14.8], [-10.59, -2.68, 14.85], [-2.94, 0.65, 14.9], [-8.51, -2.99, 15.1], [-7.32, -0.57, 15.38], [-3.15, 3.69, 15.92], [-10.58, -0.91, 16.04], [-2.94, 1.17, 16.81], [-10.37, -3.43, 16.93], [-6.2, 0.83, 17.48], [-5.01, 3.25, 17.75], [-10.58, -0.39, 17.95], [-2.93, 2.94, 18.0], [-9.05, -4.1, 18.05], [-11.95, -1.49, 18.26], [-9.26, -1.26, 18.53], [-3.77, 1.09, 19.08], [-10.76, -4.18, 19.19], [-6.05, 2.19, 19.97], [-3.56, 3.41, 20.08], [-7.56, -0.69, 20.62], [-11.79, -0.46, 20.89], [-10.32, -4.33, 21.08], [-4.37, 1.54, 21.23], [-3.68, 4.92, 21.16], [-2.3, 1.2, 21.41], [-10.69, -2.8, 21.67], [-9.0, -4.98, 22.22], [-4.29, 3.36, 22.37], [-3.77, 5.49, 23.03], [-4.19, 0.84, 23.3], [-9.11, -1.27, 23.49], [-1.44, 0.95, 24.21], [-4.33, 3.93, 24.25], [-6.1, 0.74, 24.17], [-3.08, 0.34, 25.02], [-5.78, 3.0, 24.57], [-3.06, 2.98, 24.92], [-4.27, 5.46, 25.32], [-4.85, 0.67, 25.7], [-9.43, 0.0, 7.31], [-6.83, 1.48, 7.48], [-8.05, 3.84, 8.26], [-7.9, -2.4, 8.09], [-10.7, -0.07, 8.55], [-0.53, -0.34, 8.54], [-6.67, 2.9, 8.57], [-5.44, -0.73, 8.28], [-11.1, 1.54, 8.93], [-2.38, -0.54, 9.75], [-7.3, 1.32, 9.79], [-6.51, 3.37, 10.53], [-7.06, -1.19, 10.57], [-5.5, -3.44, 11.16], [-4.27, -1.02, 11.35], [-7.27, 1.82, 11.68], [-2.17, -1.35, 11.72], [-5.78, -1.88, 11.72], [-8.64, 0.74, 11.98], [-8.48, -5.54, 12.28], [-7.44, 3.33, 12.77], [-7.47, -1.93, 12.88], [-5.29, -2.04, 13.66], [-2.79, -0.82, 13.77], [-11.22, 1.52, 14.32], [-8.53, 1.75, 14.59], [-6.99, -2.12, 14.8], [-8.07, 3.8, 14.85], [-9.89, 0.65, 14.9], [-5.99, 3.49, 15.1], [-4.8, 5.92, 15.38], [-5.67, -2.79, 15.92], [-3.63, -0.91, 16.04], [-9.89, 1.17, 16.81], [-7.85, 3.05, 16.93], [-8.72, -5.65, 17.48], [-7.53, -3.23, 17.75], [-3.63, -0.39, 17.95], [-5.46, -3.54, 18.0], [-6.53, 2.38, 18.05], [-4.99, -1.49, 18.26], [-2.3, -1.26, 18.53], [-10.73, 1.09, 19.08], [-8.24, 2.3, 19.19], [-8.57, -4.29, 19.97], [-6.08, -3.07, 20.08], [-4.98, 5.78, 20.54], [-4.88, -0.49, 20.9], [-7.75, 2.17, 21.09], [-11.35, 1.6, 21.17], [-6.25, -1.58, 21.2], [-9.26, 1.29, 21.53], [-8.02, 3.73, 21.66], [-6.41, 1.53, 22.19], [-6.97, -3.12, 22.35], [-6.2, -1.06, 23.09], [-11.19, 0.83, 23.24], [-3.08, -1.35, 24.81], [-8.15, 1.26, 24.25], [-6.99, -2.54, 24.28], [-8.97, -5.68, 24.17], [-9.64, 0.25, 24.08], [-8.28, -3.76, 24.73], [-5.62, -3.36, 24.87], [-7.09, -1.09, 25.35], [-10.27, -0.01, 25.68], [-9.86, -3.67, 43.03], [-0.61, -0.24, 43.11], [-2.77, 2.91, 42.98], [-11.62, -1.1, 42.83], [-9.28, -1.12, 40.68], [-9.54, -4.13, 40.46], [-11.78, -0.86, 40.52], [-4.79, 5.86, 40.33], [-11.93, -0.64, 38.09], [-2.72, 2.84, 37.92], [-0.5, -0.4, 37.93], [-9.3, -4.48, 37.77], [-6.99, -4.47, 35.52], [-11.7, -0.98, 35.36], [-9.48, -4.23, 35.36], [-2.49, 2.5, 35.2], [-9.65, -3.97, 32.96], [-4.88, 6.0, 32.79], [-2.66, 2.75, 32.79], [-11.46, -1.33, 32.63], [-9.14, -1.35, 30.39], [-9.37, -4.25, 30.21], [-11.61, -1.08, 30.27], [-4.67, 5.71, 30.11], [-11.88, -0.84, 27.98], [-8.99, -1.76, 27.33], [-11.09, 1.55, 27.66], [-9.01, -4.75, 27.54], [-3.55, 0.65, 43.03], [-3.77, -2.4, 43.11], [-5.93, 0.75, 42.98], [-5.31, 3.22, 42.83], [-2.97, 3.2, 40.68], [-3.23, 0.19, 40.46], [-5.47, 3.46, 40.52], [-7.95, 3.7, 40.33], [-5.61, 3.68, 38.09], [-5.88, 0.68, 37.92], [-3.66, -2.56, 37.93], [-2.99, -0.16, 37.77], [-0.68, -0.15, 35.52], [-5.38, 3.34, 35.36], [-3.16, 0.09, 35.36], [-5.65, 0.34, 35.2], [-3.34, 0.35, 32.96], [-8.04, 3.84, 32.79], [-5.82, 0.59, 32.79], [-5.15, 3.0, 32.63], [-2.84, 2.98, 30.36], [-3.14, 0.06, 30.23], [-5.35, 3.25, 30.17], [-7.82, 3.43, 29.95], [-5.67, 3.8, 27.91], [-2.4, 2.97, 27.49], [-4.69, 5.98, 27.77], [-2.48, 0.46, 26.7], [-6.71, -1.51, 43.03], [-6.93, -4.56, 43.11], [-9.08, -1.41, 42.98], [-8.46, 1.06, 42.83], [-6.13, 1.04, 40.68], [-6.39, -1.97, 40.46], [-8.63, 1.3, 40.52], [-11.1, 1.54, 40.33], [-8.77, 1.52, 38.09], [-9.04, -1.48, 37.92], [-6.82, -4.73, 37.93], [-6.15, -2.32, 37.77], [-3.84, -2.31, 35.52], [-8.54, 1.18, 35.36], [-6.32, -2.07, 35.36], [-8.81, -1.82, 35.2], [-6.5, -1.81, 32.96], [-11.2, 1.68, 32.79], [-8.98, -1.57, 32.79], [-8.31, 0.84, 32.63], [-5.95, 0.83, 30.38], [-6.18, -2.29, 30.3], [-8.46, 1.05, 30.23], [-10.92, 1.31, 30.03], [-8.5, 1.26, 27.85], [-6.11, -0.08, 27.76], [-8.0, 3.41, 27.47], [-5.8, -2.74, 27.81]], "largest_force_eV_per_A": 0.05}, "notes_on_the_results": {"warnings": ["In the slab of KLaO₂, the elements' potentials have shifted from the bulk's by amounts that differ by 0.26 eV, and their mean places its edges.", "The joined cell has rearranged, moving an atom of O in ZrMo₂O₈ by 1.3 Å, and another search could end elsewhere.", "The crystals have begun to react or mix, and the values include that. These atoms have lost at least half of their shortest bonds to their own crystal, and are bonded to the other: 1 O of ZrMo₂O₈ (from Zr to La)."]}, "run_times": ["structure search with the learned potential PET-MAD and D3 (216 atoms): 804 s on 16 vCPUs (AMD EPYC).", "r²SCAN+rVV10 potentials and edges of a bulk crystal in our DFT code, 2 runs (4 to 22 atoms): 4 to 9 s each on 16 vCPUs (AMD EPYC).", "HSE06 band edges of a bulk crystal in our DFT code (22 atoms): 20 s on 60 vCPUs (AMD EPYC).", "HSE06 band edges of a bulk crystal in our DFT code (4 atoms): 6 s on 16 vCPUs (AMD EPYC).", "r²SCAN+rVV10 relaxation of a slab in our DFT code, 3 runs (84 to 216 atoms): 77 to 657 s each on 16 vCPUs (AMD EPYC, Intel Xeon).", "r²SCAN+rVV10 single point of a slab in our DFT code, 3 runs (84 to 216 atoms): 30 to 461 s each on 16 vCPUs (AMD EPYC, Intel Xeon)."]}